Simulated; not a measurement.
{"series": "Core-level shifts of the host's atoms around a guest on a site of Ga next to an interstitial Be in wurtzite GaN", "what_changes": "the guest and the charge, and with them at times the shape or the kind of site", "about": "These values are gathered from the members' own records, and the series may have further members that aren't given here. A pair of members is compared in the methods that have both. The methods disagree on it if two put it in opposite orders, each by more than any stated margin, and it's otherwise too close to tell if one is within that margin. Signs are counted likewise. A percentage is null where the mean size is within the margin. Agreement between methods doesn't show that they're right.", "quantities": [{"quantity": "the N 1s shift of any N that is bonded to H, or else of the defect's own N, or else of the one whose bonds it changes most, or if our count of bonds finds none, of the one within 5.5 Å that has the largest initial-state shift, against its own site in the perfect crystal (or, if it's on none, the mean of the sites), in eV", "methods_and_checks": ["Each is a ΔSCF shift in VASP, with a whole core hole, on r²SCAN's structure in a cell of 156 sites, and is positive for a higher binding energy. A small v is a vacancy. This method missed its lab check: r²SCAN's shifts of hosts' atoms were a mean 56% off those measured for the same bonds at surfaces, at interfaces and in films, mostly too large at charged defects and too small at neutral ones, and its shifts of guests were 89% off. That of Si–H in silicon had the wrong sign, and no metal's line was checked."], "members": [{"member": "Al_Ga–Be_i(+2)", "note": "The N is on or near a site of its own, 1.7 Å from the nearest part of the defect, and has 1 Be at 1.67 Å, 1 Al at 1.95 Å and 3 Ga at 2.05 to 2.12 Å.", "r²SCAN": 1.36, "HSE06": 1.4, "PBEsol": 1.28}, {"member": "B_Ga–Be_i(+2)", "note": "The N is on or near a site of its own, 1.6 Å from the nearest part of the defect, and has 1 B at 1.55 Å, 1 Be at 1.86 Å and 3 Ga at 2.07 to 2.22 Å.", "r²SCAN": 1.6, "HSE06": 1.64, "PBEsol": 1.52}, {"member": "B_Ga–Be_i(0)", "note": "The N is on or near a site of its own, 1.4 Å from the nearest part of the defect, and has 1 B at 1.44 Å, 1 Be at 1.64 Å and 2 Ga at 1.97 Å. Another N's initial-state shift in r²SCAN is the other way, +0.34 eV against this one's -0.31.", "r²SCAN": -0.06, "HSE06": -0.08, "PBEsol": -0.06}, {"member": "Be_Ga–Be_i(+1)", "note": "The N is on or near a site of its own, 1.8 Å from the nearest part of the defect, and has 2 Be at 1.77 to 1.85 Å and 3 Ga at 2.01 to 2.05 Å.", "r²SCAN": 0.74, "HSE06": 0.77, "PBEsol": 0.71}, {"member": "Ca_Ga–Be_i(+1)", "note": "The N is on or near a site of its own, 1.6 Å from the nearest part of the defect, and has 1 Be at 1.59 Å, 3 Ga at 1.98 Å and 1 Ca at 2.29 Å. Another N's initial-state shift in r²SCAN is the other way, -0.78 eV against this one's +0.27.", "r²SCAN": 0.46, "HSE06": 0.5, "PBEsol": 0.43}, {"member": "Cd_Ga–Be_i(+1)", "note": "The N is on or near a site of its own, 1.6 Å from the nearest part of the defect, and has 1 Be at 1.60 Å, 3 Ga at 1.98 Å and 1 Cd at 2.30 Å.", "r²SCAN": 0.6, "HSE06": 0.64, "PBEsol": 0.57}, {"member": "In_Ga–Be_i(+2)", "note": "The N is on or near a site of its own, 1.6 Å from the nearest part of the defect, and has 1 Be at 1.63 Å, 3 Ga at 2.02 to 2.03 Å and 1 In at 2.21 Å.", "r²SCAN": 1.27, "HSE06": 1.32, "PBEsol": 1.2}, {"member": "Mg_Ga–Be_i(+1)", "note": "The N is on or near a site of its own, 1.7 Å from the nearest part of the defect, and has 1 Be at 1.66 Å, 3 Ga at 1.99 to 2.06 Å and 1 Mg at 2.11 Å. Another N's initial-state shift in r²SCAN is the other way, -0.52 eV against this one's +0.56.", "r²SCAN": 0.65, "HSE06": 0.67, "PBEsol": 0.59}, {"member": "Sc_Ga–Be_i(+2)", "note": "The N is on or near a site of its own, 1.6 Å from the nearest part of the defect, and has 1 Be at 1.63 Å, 3 Ga at 2.02 to 2.03 Å and 1 Sc at 2.16 Å.", "r²SCAN": 1.15, "HSE06": 1.21, "PBEsol": 1.08}, {"member": "Zn_Ga–Be_i(+1)", "note": "The N is on or near a site of its own, 1.7 Å from the nearest part of the defect, and has 1 Be at 1.66 Å, 3 Ga at 1.99 to 2.04 Å and 1 Zn at 2.16 Å.", "r²SCAN": 0.69, "HSE06": 0.71, "PBEsol": 0.65}], "agreement": {"margin": 0.1, "all methods": {"on_each_member's_sign": {"agree": 9, "disagree": 0, "too_close_to_tell": 1}, "on_each_pair's_order": {"agree": 39, "disagree": 0, "too_close_to_tell": 6}}, "HSE06 against r²SCAN": {"on_each_member's_sign": {"agree": 9, "disagree": 0, "too_close_to_tell": 1}, "on_each_pair's_order": {"agree": 39, "disagree": 0, "too_close_to_tell": 6}, "mean_difference": 0.032, "mean_absolute_difference_as_percent_of_the_mean_size": 4.2, "mean_absolute_difference_in_changes_between_members_as_percent_of_their_mean_size": 4.1}, "PBEsol against r²SCAN": {"on_each_member's_sign": {"agree": 9, "disagree": 0, "too_close_to_tell": 1}, "on_each_pair's_order": {"agree": 39, "disagree": 0, "too_close_to_tell": 6}, "mean_difference": -0.049, "mean_absolute_difference_as_percent_of_the_mean_size": 5.7, "mean_absolute_difference_in_changes_between_members_as_percent_of_their_mean_size": 5.4}}}]}